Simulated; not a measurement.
{"series": "Thermal ALD on tetragonal MoSi₂(110) from MoH2Cp2", "what_changes": "the co-reactant", "about": "These values are gathered from the members' own records, and the series may have further members that aren't given here. A pair of members is compared in the methods that have both. The methods disagree on it if two put it in opposite orders, each by more than any stated margin, and it's otherwise too close to tell if one is within that margin. Signs are counted likewise. A percentage is null where the mean size is within the margin. Agreement between methods doesn't show that they're right.", "quantities": [{"quantity": "the width of the film's window of self-limited growth up to 400 °C, in K (25 for each temperature in it)", "methods_and_checks": ["Our own mean-field simulations of thermal ALD on one face of the film, every 25 °C from 50 to 650 °C, with rate constants from plane-wave DFT: rev-vdW-DF2's structures and vibrations, and each functional's single points. Doses are 10 Pa of the precursor for 2 s and 100 Pa of each co-reactant for 10 s. optB88-vdW is close kin to rev-vdW-DF2, and RPBE has no dispersion, which can give a molecule a false barrier to landing. The model has only the film's own surface and buries free carbon only where a quantity says so, so it can miss the decomposition that ends a real window. It assumes that by-products never return, so that an uphill cycle can run, that a dose of Si or B limits itself, and that just one layer of a compound film can react in a cycle, and mixes freely. It also assumes that H and a co-reactant's own species don't crowd the precursor's, though in DFT's layers they do. Many windows rest on that, so a note gives rev-vdW-DF2's value with shared crowding where it differs. Each cycle has its own list of steps, whose choice can change a carbon-bearing precursor's growth hundreds of times, and decide whether there is any. A full layer can jam, since a step's products need their whole size in it, which can give a false lack of growth. Growth can be very sensitive to those sizes: making one residue 7% smaller cut one cycle's a hundredfold, and giving fragments that differ only in H their own sizes, in place of one, moved some onsets by over 200 K, in several functionals alike. Growth counts as the film's where it's near its composition, the precursor doesn't go on depositing with its residues, and no one foreign solid stays favoured, with over one atom a nm² of its foreign elements on the face, through all the doses (in unlimited growth, the precursor's) of the last cycle, or of most of the last ones where they swing. One usually is after some dose, so a real film may be impure. Growth doesn't count as self-limited where a longer dose of the precursor, or of a co-reactant with Al or Zn, was found to raise the deposit steeply, to several layers. All four functionals put every checked deposition from a halide, a carbonyl or RuO4 too far uphill, by about half of its enthalpy's mean size, so a lack of growth, or etching, may be false even where they agree. This model missed our pass mark against published processes (70% of each outcome right, and temperatures within 50 K, better than guessing their median and 75% in order). So did an earlier version, whose cases guided its changes. It ran at its own doses, on flat faces, and is fitted to no case, but wasn't built blind to any. Growth counted, self-limited or not, at any temperature that the paper tried, unless one foreign solid stayed favoured. The figures are rev-vdW-DF2's. Its new cases are too few for a pass. Of 6 processes that grew the metal, it grew it in 3, but all of those are just old cases with one more dose. In 6 that grew an oxide or a nitride, it grew no metal, but nothing else either. For 7 precursors, its temperatures of decomposition were a mean 219 K from the published ones (42% of the absolute temperature; +162 K with its sign), or 120 K (23%; +40 K) if their carbon can become graphite, against 85 K for guessing their median. Many of the published ones are only upper bounds, and one is disputed. On the old cases, which are no test of the changes, it grew the metal in 19 of the 24 that did (RPBE in 4, and rev-vdW-DF2 in 2 if every adsorbate crowds every other), and wrongly in 3 of the 11 that didn't. It was off by 78 K (16%; +58 K) in 18 lowest reported temperatures of growth, against 47 K for guessing, and by 267 K (50%; +255 K) in 8 of decomposition, or 126 K (24%; +37 K) with graphite, against 86 K. Temperatures outside 50 to 650 °C count as those ends, and without graphite 9 of the 15 precursors didn't decompose below 650 °C. Most of the processes that grew the metal burn the ligands of Ru, Rh or Ir, and none confirms the model's growth from a chloride, or of a silicide or an aluminide. The model also missed our pass mark on published processes for Co, Cu, Ni, Pt, W and four nitrides, with no silicide or aluminide among them. They were listed beforehand, but the model was then changed after runs on closely related cycles, and a few weren't calculated. In rev-vdW-DF2 it grew the metal in 13 of 15 that did (7 if every adsorbate crowds every other, and 4 in RPBE), though two of those were only a Cu precursor's own decomposition. The count stayed at 13 until more of nitrogen's steps were added, which made it 14, but that came after these results had been seen, so the gain is no test. It grew the metal in just 2 of 12 more that had been set aside as poorer tests. It grew a conducting nitride in 2 of 10 that did, and only from 450 °C. Of 28 that gave an oxide, another nitride or nothing, it wrongly grew the conductor in 11 (4 with that crowding), and nothing in 14. With O₂ or O₃ as the only co-reactant, all 12 processes of Co, Cu, Ni and W really gave oxides, but it gave the metal in 7. It was off by a mean 122 K (23% of the absolute temperature; +89 K with its sign) in 11 lowest reported temperatures of growth, most of all on the nitrides, against 79 K for guessing their median. In 11 temperatures of decomposition, many only bounds and none on Cu or Ni, it was off by 264 K (51%; +264 K), or 135 K (26%; +84 K) with graphite, against 66 K. Those figures count as 650 °C the 2 that didn't grow below that, and the 7 that didn't decompose (1 with graphite)."], "members": [{"member": "Si2Cl6 and then H2", "note": "As the precursor lands, a ligand already lets go of much of its hold on the metal, so its binding includes that, and its first barriers aren't those of the whole molecule. Whether a search finds such a form is partly chance, and can make similar precursors' binding differ by over 2 eV. The precursor's carbon has no sink in the model's main runs, so any that stays shuts the face, and limits the growth by assumption. A lack of deposition by the precursor alone, or a window's upper end, is therefore no sign that it's stable. In the other limit, if its carbon can also become graphite with no barrier, which may be too easy, the precursor alone first goes on depositing at 575 °C in rev-vdW-DF2. Only bare C atoms and chains become graphite, so any other fragments can jam the face, and delay that by over 100 K. Up to 400 °C the film is etched as MoCl4 in only some functionals (400 °C in RPBE), so that may be their error.", "rev-vdW-DF2": 0.0, "r²SCAN+rVV10": 0.0, "optB88-vdW": 0.0, "RPBE": 0.0}, {"member": "Si2H6", "note": "As the precursor lands, a ligand already lets go of much of its hold on the metal, so its binding includes that, and its first barriers aren't those of the whole molecule. Whether a search finds such a form is partly chance, and can make similar precursors' binding differ by over 2 eV. The precursor's carbon has no sink in the model's main runs, so any that stays shuts the face, and limits the growth by assumption. A lack of deposition by the precursor alone, or a window's upper end, is therefore no sign that it's stable. In the other limit, if its carbon can also become graphite with no barrier, which may be too easy, the precursor alone first goes on depositing at 575 °C in rev-vdW-DF2. Only bare C atoms and chains become graphite, so any other fragments can jam the face, and delay that by over 100 K.", "rev-vdW-DF2": 0.0, "r²SCAN+rVV10": 0.0, "optB88-vdW": 0.0, "RPBE": 0.0}, {"member": "Si3H8", "note": "As the precursor lands, a ligand already lets go of much of its hold on the metal, so its binding includes that, and its first barriers aren't those of the whole molecule. Whether a search finds such a form is partly chance, and can make similar precursors' binding differ by over 2 eV. The precursor's carbon has no sink in the model's main runs, so any that stays shuts the face, and limits the growth by assumption. A lack of deposition by the precursor alone, or a window's upper end, is therefore no sign that it's stable. In the other limit, if its carbon can also become graphite with no barrier, which may be too easy, the precursor alone first goes on depositing at 575 °C in rev-vdW-DF2. Only bare C atoms and chains become graphite, so any other fragments can jam the face, and delay that by over 100 K.", "rev-vdW-DF2": 0.0, "r²SCAN+rVV10": 0.0, "optB88-vdW": 0.0, "RPBE": 0.0}, {"member": "SiCl4 and then H2", "note": "As the precursor lands, a ligand already lets go of much of its hold on the metal, so its binding includes that, and its first barriers aren't those of the whole molecule. Whether a search finds such a form is partly chance, and can make similar precursors' binding differ by over 2 eV. The precursor's carbon has no sink in the model's main runs, so any that stays shuts the face, and limits the growth by assumption. A lack of deposition by the precursor alone, or a window's upper end, is therefore no sign that it's stable. In the other limit, if its carbon can also become graphite with no barrier, which may be too easy, the precursor alone first goes on depositing at 575 °C in rev-vdW-DF2. Only bare C atoms and chains become graphite, so any other fragments can jam the face, and delay that by over 100 K. Up to 400 °C the film is etched as MoCl4 in only some functionals (400 °C in RPBE), so that may be their error.", "rev-vdW-DF2": 0.0, "r²SCAN+rVV10": 0.0, "optB88-vdW": 0.0, "RPBE": 0.0}, {"member": "SiH2I2", "note": "As the precursor lands, a ligand already lets go of much of its hold on the metal, so its binding includes that, and its first barriers aren't those of the whole molecule. Whether a search finds such a form is partly chance, and can make similar precursors' binding differ by over 2 eV. The precursor's carbon has no sink in the model's main runs, so any that stays shuts the face, and limits the growth by assumption. A lack of deposition by the precursor alone, or a window's upper end, is therefore no sign that it's stable. In the other limit, if its carbon can also become graphite with no barrier, which may be too easy, the precursor alone first goes on depositing at 575 °C in rev-vdW-DF2. Only bare C atoms and chains become graphite, so any other fragments can jam the face, and delay that by over 100 K.", "rev-vdW-DF2": 0.0, "r²SCAN+rVV10": 0.0, "optB88-vdW": 0.0, "RPBE": 0.0}, {"member": "SiH3CH3", "note": "As the precursor lands, a ligand already lets go of much of its hold on the metal, so its binding includes that, and its first barriers aren't those of the whole molecule. Whether a search finds such a form is partly chance, and can make similar precursors' binding differ by over 2 eV. The precursor's carbon has no sink in the model's main runs, so any that stays shuts the face, and limits the growth by assumption. A lack of deposition by the precursor alone, or a window's upper end, is therefore no sign that it's stable. In the other limit, if its carbon can also become graphite with no barrier, which may be too easy, the precursor alone first goes on depositing at 575 °C in rev-vdW-DF2. Only bare C atoms and chains become graphite, so any other fragments can jam the face, and delay that by over 100 K.", "rev-vdW-DF2": 0.0, "r²SCAN+rVV10": 0.0, "optB88-vdW": 0.0, "RPBE": 0.0}, {"member": "SiH3Cl", "note": "As the precursor lands, a ligand already lets go of much of its hold on the metal, so its binding includes that, and its first barriers aren't those of the whole molecule. Whether a search finds such a form is partly chance, and can make similar precursors' binding differ by over 2 eV. The precursor's carbon has no sink in the model's main runs, so any that stays shuts the face, and limits the growth by assumption. A lack of deposition by the precursor alone, or a window's upper end, is therefore no sign that it's stable. In the other limit, if its carbon can also become graphite with no barrier, which may be too easy, the precursor alone first goes on depositing at 575 °C in rev-vdW-DF2. Only bare C atoms and chains become graphite, so any other fragments can jam the face, and delay that by over 100 K.", "rev-vdW-DF2": 0.0, "r²SCAN+rVV10": 0.0, "optB88-vdW": 0.0, "RPBE": 0.0}, {"member": "SiH3N(CH3)2", "note": "As the precursor lands, a ligand already lets go of much of its hold on the metal, so its binding includes that, and its first barriers aren't those of the whole molecule. Whether a search finds such a form is partly chance, and can make similar precursors' binding differ by over 2 eV. The precursor's carbon has no sink in the model's main runs, so any that stays shuts the face, and limits the growth by assumption. A lack of deposition by the precursor alone, or a window's upper end, is therefore no sign that it's stable. In the other limit, if its carbon can also become graphite with no barrier, which may be too easy, the precursor alone first goes on depositing at 575 °C in rev-vdW-DF2. Only bare C atoms and chains become graphite, so any other fragments can jam the face, and delay that by over 100 K.", "rev-vdW-DF2": 0.0, "r²SCAN+rVV10": 0.0, "optB88-vdW": 0.0, "RPBE": 0.0}, {"member": "SiH4", "note": "As the precursor lands, a ligand already lets go of much of its hold on the metal, so its binding includes that, and its first barriers aren't those of the whole molecule. Whether a search finds such a form is partly chance, and can make similar precursors' binding differ by over 2 eV. The precursor's carbon has no sink in the model's main runs, so any that stays shuts the face, and limits the growth by assumption. A lack of deposition by the precursor alone, or a window's upper end, is therefore no sign that it's stable. In the other limit, if its carbon can also become graphite with no barrier, which may be too easy, the precursor alone first goes on depositing at 575 °C in rev-vdW-DF2. Only bare C atoms and chains become graphite, so any other fragments can jam the face, and delay that by over 100 K.", "rev-vdW-DF2": 0.0, "r²SCAN+rVV10": 0.0, "optB88-vdW": 0.0, "RPBE": 0.0}, {"member": "SiH4 and then H2", "note": "As the precursor lands, a ligand already lets go of much of its hold on the metal, so its binding includes that, and its first barriers aren't those of the whole molecule. Whether a search finds such a form is partly chance, and can make similar precursors' binding differ by over 2 eV. The precursor's carbon has no sink in the model's main runs, so any that stays shuts the face, and limits the growth by assumption. A lack of deposition by the precursor alone, or a window's upper end, is therefore no sign that it's stable. In the other limit, if its carbon can also become graphite with no barrier, which may be too easy, the precursor alone first goes on depositing at 575 °C in rev-vdW-DF2. Only bare C atoms and chains become graphite, so any other fragments can jam the face, and delay that by over 100 K.", "rev-vdW-DF2": 0.0, "r²SCAN+rVV10": 0.0, "optB88-vdW": 0.0, "RPBE": 0.0}, {"member": "SiHCl3 and then H2", "note": "As the precursor lands, a ligand already lets go of much of its hold on the metal, so its binding includes that, and its first barriers aren't those of the whole molecule. Whether a search finds such a form is partly chance, and can make similar precursors' binding differ by over 2 eV. The precursor's carbon has no sink in the model's main runs, so any that stays shuts the face, and limits the growth by assumption. A lack of deposition by the precursor alone, or a window's upper end, is therefore no sign that it's stable. In the other limit, if its carbon can also become graphite with no barrier, which may be too easy, the precursor alone first goes on depositing at 575 °C in rev-vdW-DF2. Only bare C atoms and chains become graphite, so any other fragments can jam the face, and delay that by over 100 K. ", "rev-vdW-DF2": 0.0, "r²SCAN+rVV10": 0.0, "optB88-vdW": 0.0, "RPBE": 0.0}], "agreement": {"margin": 25.0, "all methods but RPBE": {"on_each_member's_sign": {"agree": 0, "disagree": 0, "too_close_to_tell": 11}, "on_each_pair's_order": {"agree": 0, "disagree": 0, "too_close_to_tell": 55}}, "all methods": {"on_each_member's_sign": {"agree": 0, "disagree": 0, "too_close_to_tell": 11}, "on_each_pair's_order": {"agree": 0, "disagree": 0, "too_close_to_tell": 55}}, "r²SCAN+rVV10 against rev-vdW-DF2": {"on_each_member's_sign": {"agree": 0, "disagree": 0, "too_close_to_tell": 11}, "on_each_pair's_order": {"agree": 0, "disagree": 0, "too_close_to_tell": 55}, "mean_difference": 0.0, "mean_absolute_difference_as_percent_of_the_mean_size": null, "mean_absolute_difference_in_changes_between_members_as_percent_of_their_mean_size": null}, "optB88-vdW against rev-vdW-DF2": {"on_each_member's_sign": {"agree": 0, "disagree": 0, "too_close_to_tell": 11}, "on_each_pair's_order": {"agree": 0, "disagree": 0, "too_close_to_tell": 55}, "mean_difference": 0.0, "mean_absolute_difference_as_percent_of_the_mean_size": null, "mean_absolute_difference_in_changes_between_members_as_percent_of_their_mean_size": null}, "RPBE against rev-vdW-DF2": {"on_each_member's_sign": {"agree": 0, "disagree": 0, "too_close_to_tell": 11}, "on_each_pair's_order": {"agree": 0, "disagree": 0, "too_close_to_tell": 55}, "mean_difference": 0.0, "mean_absolute_difference_as_percent_of_the_mean_size": null, "mean_absolute_difference_in_changes_between_members_as_percent_of_their_mean_size": null}}}]}